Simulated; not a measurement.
{"property": "how strain changes a point defect's energies", "host": "zinc-blende GaP", "formula": "GaP", "defect": "As on a site of Ga", "symbol": "As_Ga", "method": "Plane-wave PAW DFT, in a supercell of 256 sites with one k-point away from Γ, Gaussian smearing of 0.01 eV and no symmetry, at 0 K and without vibrations, dispersion or spin–orbit coupling. Each charge starts from its own lowest site, structure and spin, which a search of many sites, rebonded shapes and random moves had found in r²SCAN and HSE06, without strain. HSE06 relaxed the atoms to 0.005 eV/Å without strain, and to 0.01 at each strain of the series. DD-r²SCAN and r²SCAN each moved the atoms again, without strain. Each method has its own lattice and elastic constants, and its cutoff's middle is 390 eV in HSE06, 450 eV in DD-r²SCAN and 450 eV in r²SCAN. DD-r²SCAN is a dielectric-dependent global hybrid on r²SCAN, whose 10.7% of exact exchange is the inverse of r²SCAN's optical permittivity. G₀W₀ gives only the slope of the host's gap, on r²SCAN's orbitals and lattice and among 6×6×6 k-points. Each relaxed cell was searched for lower electronic states, with an open shell's net spin held. A strained one starts from the unstrained structure and magnetic order, so another form may come lower under strain. Dipoles come from the stress less the perfect supercell's, averaged over the defect's own symmetry. Charged formation energies have Kumagai and Oba's correction, with r²SCAN's static permittivity and its slope in the strain. Their dipoles take the band edge's own slope, in place of the program's estimated offset.", "known_error": "Against measurements, and as a share of their mean size, HSE06 missed the volumes of 12 dopants in Si, Ge, GaAs and diamond by 20% on average, the pressure shifts of 16 levels in Si, Ge, GaAs and InP by 19%, and the traceless dipoles of 6 defects in Si and diamond by 26%, with every clear sign right. Most of those levels' shifts are largely the band's own. No other host was checked, and so no oxide or nitride.", "definitions": "Strain and stress are positive in tension. The conventional cell's a lies along x and its b in the plane of x and y, and tensors are listed as xx, yy, zz, yz, xz and xy. The elastic dipole is minus the formation energy's slope in the strain, with the atoms' chemical potentials fixed. The relaxation volume is that energy's slope in the pressure, where 1 Å³ is 6.24 meV/GPa. It's the crystal's change of volume at a fixed number of sites. An atom's listed neighbours are only its nearest, and may leave out bonds that are over about a tenth longer. A charged defect's values depend on where its electrons go, and have the Fermi level tied to the valence band's top unless they name the conduction band. Where a strain splits either edge, dipoles and slopes take its mean, while the series takes the highest valence state and the lowest conduction one. Under biaxial strain the crystal is a film on the named plane with a free face, and under uniaxial stress a bar along the named direction with free sides, both by linear elasticity.", "notes": ["At the charge +2: The search met a lower arrangement of the same atoms, as another defect or with the host rebuilt, so this one is only metastable.", "By the search it can also take the charge -1, at which it wasn't strained."], "host_crystal": {"space_group": "F-43m", "a_b_c_Å": {"HSE06": [5.465, 5.465, 5.465], "DD-r²SCAN": [5.444, 5.444, 5.444], "r²SCAN": [5.452, 5.452, 5.452]}, "volume_per_atom_Å3": {"HSE06": 20.4, "DD-r²SCAN": 20.17, "r²SCAN": 20.26}, "bulk_modulus_GPa": {"HSE06": 88, "DD-r²SCAN": 91, "r²SCAN": 88}, "elastic_constants_in_HSE06_GPa": {"C11": 142, "C12": 61, "C44": 72}, "band_gap_eV": {"HSE06": 2.27, "DD-r²SCAN": 2.35, "r²SCAN": 1.85}, "gap_under_pressure_meV_per_GPa": {"HSE06": -20.1, "DD-r²SCAN": -17.8, "r²SCAN": -19.1, "G₀W₀": -13.3}, "dipole_to_add_per_unit_charge_for_the_conduction_band_in_HSE06_eV": [-1.8, -1.8, -1.8, 0.0, 0.0, 0.0]}, "states": [{"charge": 2, "net_spin_μB": 0, "structure_in_HSE06": {"point_group_within_0.04_Å": "-43m", "in_words": "One As has 4 P at 2.35 Å, and lies on a site of Ga, which in the perfect crystal has 4 neighbours at a mean 2.37 Å.", "nearest_atoms_Å": ["As 0.00 0.00 0.00", "P -1.36 -1.36 -1.36", "P 1.36 1.36 -1.36", "P 1.36 -1.36 1.36", "P -1.36 1.36 1.36"]}, "Bader_charges_and_volumes_in_HSE06": "As +0.26 e and 20.2 Å³; the perfect host's Ga +0.97 e and 14.6 Å³; the perfect host's P -0.97 e and 26.2 Å³", "elastic_dipole_eV": {"HSE06": [2.3, 2.3, 2.3, 0.0, 0.0, 0.0], "DD-r²SCAN": [2.4, 2.4, 2.4, 0.0, 0.0, 0.0], "r²SCAN": [2.8, 2.8, 2.8, 0.0, 0.0, 0.0]}, "relaxation_volume_Å3": {"HSE06": 4.2, "DD-r²SCAN": 4.3, "r²SCAN": 5.0}, "relaxation_volume_with_the_Fermi_level_at_the_conduction_band_Å3": {"HSE06": -2.3, "DD-r²SCAN": -1.4, "r²SCAN": -1.1}, "slopes_of_the_formation_energy": {"meV_per_%_of_biaxial_strain": {"(0 0 1)": {"HSE06": -26, "DD-r²SCAN": -28, "r²SCAN": -32}}, "meV_per_%_of_strain_under_uniaxial_stress": {"[1 1 0]": {"HSE06": -13, "DD-r²SCAN": -14, "r²SCAN": -16}}}}, {"charge": 1, "net_spin_μB": 1, "structure_in_HSE06": {"point_group_within_0.04_Å": "-43m", "in_words": "One As has 4 P at 2.44 Å, and lies on a site of Ga, which in the perfect crystal has 4 neighbours at a mean 2.37 Å. The largest moments, in μB, are 0.15 on P, 0.15 on P, 0.15 on P and 0.15 on P.", "nearest_atoms_Å": ["As 0.00 0.00 0.00", "P -1.41 -1.41 -1.41", "P 1.41 1.41 -1.41", "P 1.41 -1.41 1.41", "P -1.41 1.41 1.41"]}, "Bader_charges_and_volumes_in_HSE06": "As +0.36 e and 20.9 Å³", "elastic_dipole_eV": {"HSE06": [3.4, 3.4, 3.4, 0.0, 0.0, 0.0], "DD-r²SCAN": [3.6, 3.6, 3.6, 0.0, 0.0, 0.0], "r²SCAN": [3.7, 3.7, 3.7, 0.0, 0.0, 0.0]}, "relaxation_volume_Å3": {"HSE06": 6.1, "DD-r²SCAN": 6.4, "r²SCAN": 6.8}, "relaxation_volume_with_the_Fermi_level_at_the_conduction_band_Å3": {"HSE06": 2.9, "DD-r²SCAN": 3.5, "r²SCAN": 3.7}, "slopes_of_the_formation_energy": {"meV_per_%_of_biaxial_strain": {"(0 0 1)": {"HSE06": -38, "DD-r²SCAN": -41, "r²SCAN": -43}}, "meV_per_%_of_strain_under_uniaxial_stress": {"[1 1 0]": {"HSE06": -19, "DD-r²SCAN": -20, "r²SCAN": -21}}}}, {"charge": 0, "net_spin_μB": 0, "structure_in_HSE06": {"point_group_within_0.04_Å": "-43m", "in_words": "One As has 4 P at 2.51 Å, and lies on a site of Ga, which in the perfect crystal has 4 neighbours at a mean 2.37 Å.", "nearest_atoms_Å": ["As 0.00 0.00 0.00", "P -1.45 -1.45 -1.45", "P 1.45 1.45 -1.45", "P 1.45 -1.45 1.45", "P -1.45 1.45 1.45"]}, "Bader_charges_and_volumes_in_HSE06": "As +0.44 e and 21.3 Å³", "elastic_dipole_eV": {"HSE06": [4.9, 4.9, 4.9, 0.0, 0.0, 0.0], "DD-r²SCAN": [5.2, 5.2, 5.2, 0.0, 0.0, 0.0], "r²SCAN": [5.1, 5.1, 5.1, 0.0, 0.0, 0.0]}, "relaxation_volume_Å3": {"HSE06": 8.9, "DD-r²SCAN": 9.1, "r²SCAN": 9.2}, "slopes_of_the_formation_energy": {"meV_per_%_of_biaxial_strain": {"(0 0 1)": {"HSE06": -56, "DD-r²SCAN": -59, "r²SCAN": -58}}, "meV_per_%_of_strain_under_uniaxial_stress": {"[1 1 0]": {"HSE06": -27, "DD-r²SCAN": -29, "r²SCAN": -29}}}}], "levels": [{"transition": "(+2/+1)", "above_the_valence_band_eV": {"HSE06": 0.78, "DD-r²SCAN": 0.74, "r²SCAN": 0.42}, "growth_of_its_distance_from_the_valence_band_meV_per_GPa": {"HSE06": 12, "DD-r²SCAN": 13, "r²SCAN": 11}, "growth_of_its_distance_from_the_conduction_band_meV_per_GPa": {"HSE06": -32, "DD-r²SCAN": -31, "r²SCAN": -30}}, {"transition": "(+1/0)", "above_the_valence_band_eV": {"HSE06": 1.15, "DD-r²SCAN": 1.18, "r²SCAN": 0.85}, "growth_of_its_distance_from_the_valence_band_meV_per_GPa": {"HSE06": 17, "DD-r²SCAN": 17, "r²SCAN": 15}, "growth_of_its_distance_from_the_conduction_band_meV_per_GPa": {"HSE06": -37, "DD-r²SCAN": -35, "r²SCAN": -34}}], "agreement_of_the_methods": "Each of the defect's volumes and slopes has 3 methods. Of the 15 that aren't close to zero, they agree on every sign, and their range is a median 11% of the largest size. They agree on the order of the charges' volumes. With r²SCAN in a supercell of 512 sites with its own shape and k-point, the relaxation volume of the charge +2 is 5.0 Å³ against 5.0, which differs by 0% of the host's volume per atom. Its dipole's components change by up to 0.0 eV and its principal values by 0.0, of at most 2.8. With r²SCAN in a supercell of 512 sites with its own shape and k-point, the relaxation volume of the charge +1 is 6.8 Å³ against 6.8, which differs by 0% of the host's volume per atom. Its dipole's components change by up to 0.0 eV and its principal values by 0.0, of at most 3.7. With r²SCAN in a supercell of 512 sites with its own shape and k-point, the relaxation volume of the charge 0 is 9.2 Å³ against 9.2, which differs by 0% of the host's volume per atom. Its dipole's components change by up to 0.0 eV and its principal values by 0.0, of at most 5.1.", "series_in_HSE06": {"hydrostatic_pressure": {"volume_change_%": [-1.5, 0.0, 1.5], "pressure_GPa": [1.36, 0.0, -1.27], "band_gap_eV": [2.246, 2.271, 2.295], "charge_+2": {"change_in_formation_energy_meV": [34, 0, -33], "the_same_at_the_conduction_band_meV": [-16, 0, 15], "mean_distance_from_As_to_its_4_nearest_P_Å": [2.341, 2.352, 2.362]}, "charge_+1": {"change_in_formation_energy_meV": [50, 0, -49], "the_same_at_the_conduction_band_meV": [25, 0, -25], "mean_distance_from_As_to_its_4_nearest_P_Å": [2.425, 2.437, 2.449]}, "charge_0": {"change_in_formation_energy_meV": [73, 0, -72], "mean_distance_from_As_to_its_4_nearest_P_Å": [2.493, 2.506, 2.518]}, "(+2/+1)_above_the_valence_band_eV": [0.793, 0.777, 0.761], "(+1/0)_above_the_valence_band_eV": [1.178, 1.154, 1.131]}, "biaxial_strain_on_(0 0 1)": {"strain_%": [-2.0, -1.0, 0.0, 1.0, 2.0], "stress_GPa": [-3.21, -1.55, 0.0, 1.46, 2.82], "volume_change_per_unit_strain": 1.14, "band_gap_eV": [2.046, 2.16, 2.271, 2.114, 1.959], "rise_of_the_valence_top_beyond_its_mean_slope_meV": [81, 38, 0, 71, 139], "what_spin–orbit_coupling_would_add_to_that_rise_meV": [0, 0, 0, -18, -24], "charge_+2": {"change_in_formation_energy_meV": [209, 102, 0, 114, 219], "the_same_at_the_conduction_band_meV": [-241, -120, 0, -199, -405], "mean_distance_from_As_to_its_4_nearest_P_Å": [2.336, 2.344, 2.352, 2.36, 2.368]}, "charge_+1": {"change_in_formation_energy_meV": [144, 74, 0, 30, 51], "the_same_at_the_conduction_band_meV": [-81, -37, 0, -127, -261], "mean_distance_from_As_to_its_4_nearest_P_Å": [2.417, 2.428, 2.437, 2.446, 2.455]}, "charge_0": {"change_in_formation_energy_meV": [86, 50, 0, -61, -131], "mean_distance_from_As_to_its_4_nearest_P_Å": [2.484, 2.496, 2.506, 2.515, 2.525]}, "(+2/+1)_above_the_valence_band_eV": [0.712, 0.749, 0.777, 0.693, 0.609], "(+1/0)_above_the_valence_band_eV": [1.097, 1.131, 1.154, 1.063, 0.973]}, "uniaxial_stress_along_[1 1 0]": {"strain_%": [-1.0, 0.0, 1.0], "stress_GPa": [-1.5, 0.0, 1.44], "volume_change_per_unit_strain": 0.56, "band_gap_eV": [2.175, 2.271, 2.183], "rise_of_the_valence_top_beyond_its_mean_slope_meV": [60, 0, 34], "what_spin–orbit_coupling_would_add_to_that_rise_meV": [-17, 0, -6], "charge_+2": {"change_in_formation_energy_meV": [132, 0, 54], "the_same_at_the_conduction_band_meV": [-60, 0, -121], "mean_distance_from_As_to_its_4_nearest_P_Å": [2.348, 2.352, 2.356]}, "charge_+1": {"change_in_formation_energy_meV": [72, 0, 7], "the_same_at_the_conduction_band_meV": [-24, 0, -81], "mean_distance_from_As_to_its_4_nearest_P_Å": [2.432, 2.437, 2.441]}, "charge_0": {"change_in_formation_energy_meV": [14, 0, -44], "mean_distance_from_As_to_its_4_nearest_P_Å": [2.5, 2.506, 2.508]}, "(+2/+1)_above_the_valence_band_eV": [0.717, 0.777, 0.729], "(+1/0)_above_the_valence_band_eV": [1.096, 1.154, 1.103]}}, "run_times": ["HSE06 relaxation and search for lower states of the perfect supercell, in the DFT code (256 atoms): 56 s on one H200.", "HSE06 relaxation and search for lower states, in the DFT code, 3 runs (256 atoms): 70 to 91 s each on one H100.", "HSE06 relaxations and searches for lower states under strain of the perfect supercell, in the DFT code, 2 runs (256 atoms): 99 to 100 s each on one H200.", "HSE06 relaxations and searches for lower states under strain of the perfect supercell, in the DFT code (256 atoms): 179 s on one H100.", "HSE06 relaxations and searches for lower states under strain, in the DFT code, 3 runs (256 atoms): 447 to 500 s each on one H100.", "DD-r²SCAN relaxation and search for lower states of the perfect supercell, in the DFT code (256 atoms): 72 s on one H100.", "DD-r²SCAN relaxation and search for lower states, in the DFT code, 3 runs (256 atoms): 82 to 114 s each on one H100.", "r²SCAN relaxation and search for lower states of the perfect supercell, in the DFT code, 2 runs (256 to 512 atoms): 176 to 1,261 s each on 32 vCPUs (AMD EPYC).", "r²SCAN relaxation and search for lower states, in the DFT code, 6 runs (256 to 512 atoms): 174 to 5,052 s each on 32 vCPUs (AMD EPYC, Intel Xeon).", "r²SCAN relaxation and search for lower states, in the DFT code, in which at least one calculation stopped for want of memory, 2 runs (512 atoms): 3,179 to 3,945 s each on 32 vCPUs (Intel Xeon)."]}